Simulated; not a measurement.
{"series": "Core-level shifts of the host's atoms around a guest on a site of C next to Sn on a site of C in diamond", "what_changes": "the guest and the charge, and with them at times the shape or the kind of site", "about": "These values are gathered from the members' own records, and the series may have further members that aren't given here. A pair of members is compared in the methods that have both. The methods disagree on it if two put it in opposite orders, each by more than any stated margin, and it's otherwise too close to tell if one is within that margin. Signs are counted likewise. A percentage is null where the mean size is within the margin. Agreement between methods doesn't show that they're right.", "quantities": [{"quantity": "the C 1s shift of the defect's own C, or else of the one whose bonds it changes most, or if our count of bonds finds none, of the one within 5.5 Å that has the largest initial-state shift, against its own site in the perfect crystal (or, if it's on none, the mean of the sites), in eV", "methods_and_checks": ["Each is a ΔSCF shift in VASP, with a whole core hole, on r²SCAN's structure in a cell of 216 sites, and is positive for a higher binding energy. A small v is a vacancy. This method missed its lab check: r²SCAN's shifts of hosts' atoms were a mean 56% off those measured for the same bonds at surfaces, at interfaces and in films, mostly too large at charged defects and too small at neutral ones, and its shifts of guests were 89% off. That of Si–H in silicon had the wrong sign, and no metal's line was checked. With one k-point, atoms that should be alike beside a deep defect in silicon can differ in their places and shifts, and the most shifted of them is the one given. This host has shown the same error."], "members": [{"member": "Al_C–Sn_C(+1)", "note": "The C is on or near a site of its own, 1.8 Å from the nearest part of the defect, and has 3 C at 1.50 to 1.61 Å, 1 Al at 1.80 Å and 1 Sn at 2.37 Å. Another C's initial-state shift in r²SCAN is the other way, +2.18 eV against this one's -0.14.", "r²SCAN": -0.36, "HSE06": -0.35, "PBEsol": -0.31}, {"member": "B_C–Sn_C(+1)", "note": "The C is on or near a site of its own, 1.5 Å from the nearest part of the defect, and has 1 B at 1.53 Å, 3 C at 1.54 to 1.59 Å and 1 Sn at 2.48 Å. Another C's initial-state shift in r²SCAN is the other way, -0.37 eV against this one's +0.78.", "r²SCAN": 0.6, "HSE06": 0.64, "PBEsol": 0.59}, {"member": "Be_C–Sn_C(0)", "note": "The C is on or near a site of its own, 1.7 Å from the nearest part of the defect, and has 3 C at 1.52 to 1.56 Å, 1 Be at 1.66 Å and 1 Sn at 2.30 Å. Another C's initial-state shift in r²SCAN is the other way, +0.77 eV against this one's -1.03.", "r²SCAN": -1.21, "HSE06": -1.22, "PBEsol": -1.15}, {"member": "Mg_C–Sn_C(-2)", "note": "The C is on or near a site of its own, 1.7 Å from the nearest part of the defect, and has 2 C at 1.42 Å, 1 Mg at 1.81 Å and 1 Sn at 2.04 Å.", "r²SCAN": -6.86, "HSE06": -7.06, "PBEsol": -6.56}, {"member": "Mg_C–Sn_C(0)", "note": "The C is on or near a site of its own, 1.8 Å from the nearest part of the defect, and has 3 C at 1.49 to 1.61 Å, 1 Mg at 1.85 Å and 1 Sn at 2.32 Å. Another C's initial-state shift in r²SCAN is the other way, +0.98 eV against this one's -1.55.", "r²SCAN": -1.78, "HSE06": -1.8, "PBEsol": -1.71}, {"member": "N_C–Sn_C(+1)", "note": "The C is on or near a site of its own, 1.5 Å from the nearest part of the defect, and has 1 N at 1.51 Å and 3 C at 1.51 to 1.57 Å.", "r²SCAN": 2.23, "HSE06": 2.3, "PBEsol": 2.19}, {"member": "N_C–Sn_C(-1)", "note": "The C is on or near a site of its own, 2.2 Å from the nearest part of the defect, and has 3 C at 1.48 to 1.54 Å and 1 Sn at 2.32 Å.", "r²SCAN": -3.73, "HSE06": -3.86, "PBEsol": -3.56}, {"member": "O_C–Sn_C(-2)", "note": "The C is on or near a site of its own, 1.3 Å from the nearest part of the defect, and has 1 O at 1.29 Å, 2 C at 1.44 Å and 1 Sn at 2.04 Å. The O has left its site for the middle of a C–C bond, and the other guest has moved towards the emptied site, so the pair's name fits poorly.", "r²SCAN": -3.3, "HSE06": -3.44, "PBEsol": -3.21}, {"member": "O_C–Sn_C(0)", "note": "The C is on or near a site of its own, 2.2 Å from the nearest part of the defect, and has 3 C at 1.49 to 1.56 Å and 1 Sn at 2.24 Å. Another C's initial-state shift in r²SCAN is the other way, +1.95 eV against this one's -2.05.", "r²SCAN": -2.41, "HSE06": -2.46, "PBEsol": -2.26}], "agreement": {"margin": 0.1, "all methods": {"on_each_member's_sign": {"agree": 9, "disagree": 0}, "on_each_pair's_order": {"agree": 36, "disagree": 0}}, "HSE06 against r²SCAN": {"on_each_member's_sign": {"agree": 9, "disagree": 0}, "on_each_pair's_order": {"agree": 36, "disagree": 0}, "mean_difference": -0.0478, "mean_absolute_difference_as_percent_of_the_mean_size": 3.0, "mean_absolute_difference_in_changes_between_members_as_percent_of_their_mean_size": 3.4}, "PBEsol against r²SCAN": {"on_each_member's_sign": {"agree": 9, "disagree": 0}, "on_each_pair's_order": {"agree": 36, "disagree": 0}, "mean_difference": 0.0933, "mean_absolute_difference_as_percent_of_the_mean_size": 4.2, "mean_absolute_difference_in_changes_between_members_as_percent_of_their_mean_size": 3.8}}}]}